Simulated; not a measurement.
{"material": "R-3c IrF₃(01-12) on P2₁/c TaON(100)", "family": "junctions of semiconductors and insulators", "design": {"substrate": "TaON", "film": "IrF3", "fit": 1}, "method": "One abrupt interface between two stoichiometric slabs in vacuum, at 0 K, with the film strained to the substrate. Indices are on the axes of each space group's standard setting. Each crystal was relaxed beforehand in r²SCAN+rVV10 in VASP. The learned potential PET-MAD ranked its faces and endings, and with D3 chose the arrangement, and but for magnetic metals and some other magnets set the film's thinning and inner displacements and each slab's far face, which DFT holds as they are. r²SCAN+rVV10 in our DFT code (PAW, 480 eV, dipole correction) relaxed up to 6 Å on each side of the interface, and the same atoms of each slab alone, for up to three pairs of endings. The values are those of the pair with the highest work of separation less the cost of its two cuts, which is the potential's less what the bare slabs gain in DFT. Band edges are those of the unstrained bulk crystals in HSE06, plus any spin–orbit shift from r²SCAN in VASP, lined up by the atoms' potentials in each slab's middle, and followed to the interface along any field there.", "check_against_measurements": {"summary": "The valence offsets were compared with published measurements on 103 pairs, whatever face was measured, and the conduction offsets on 40, many of them derived from measured gaps. They were 0.91 and 0.93 eV off (root mean square). Half of the valence offsets were within 0.38 eV, but 19 missed by over 1 eV, and the worst by 3.9 eV. Sorted afterwards, those with a face that is said to be made neutral by a partly filled plane, or with a warning of a field, did no better than predicting no change, and those with a gap of over 6 eV were about 1.2 eV off. The work and the dipole are unchecked. About a fifth of the library was added after this comparison: most of its magnets, ordered alloys and semimetals, every crystal of over 24 atoms, and those with Pr, Nd or a noble gas.", "properties": {"valence offset": {"bar": "missed, with a mean error in a change of 0.92 eV, against a bar of 0.35 and 1.76 for predicting no change", "least_change_taken_as_resolved": "0.95 eV"}, "conduction offset": {"bar": "missed, with a mean error in a change of 0.70 eV, against a bar of 0.35 and 1.42 for predicting no change", "least_change_taken_as_resolved": "0.95 eV"}}}, "known_limit": "Our DFT code often warns that a k-mesh, which is shifted off Γ, lacks the crystal's symmetry. For 107 bulk crystals with that warning, the HSE06 gaps were within 0.1 eV of VASP's. Its effect on the slabs is untested.", "warnings": ["Nothing tests how far the two crystals would react in time, or whether this interface could be grown. Other faces, endings or oxygen contents can give very different values."], "caution": "Some of these results are doubtful; see the notes after them.", "substrate": {"formula": "TaON", "space_group": "P2_1/c", "lattice_lengths_A": [4.957, 5.031, 5.174], "face": "(100)", "cells_in_the_ending": 1, "outer_planes_before_relaxing": "O₂, Ta₂ at 1.1 Å, N₂ at 1.9 Å, N₂ at 2.4 Å", "on_the_relaxed_bare_face": "each element's outermost atom lies at a depth of 0.0 Å for O, 1.1 Å for Ta and 1.7 Å for N", "hse06_gap_eV": 3.08, "r2scan_rvv10_gap_without_spin_orbit_coupling_eV": 2.31, "spin_orbit_coupling_included": true, "bare_ionisation_energy_eV": 7.83, "bare_electron_affinity_eV": 4.75}, "film": {"formula": "IrF3", "space_group": "R-3c", "lattice_lengths_A": [4.888, 4.888, 13.604], "face": "(01-12)", "cells_in_the_ending": 1, "outer_planes_before_relaxing": "F, F₂ at 1.2 Å, Ir₂ at 1.8 Å, F₂ at 2.4 Å (the cut goes through a plane of F₂, and leaves it partly filled, with F)", "on_the_relaxed_bare_face": "each element's outermost atom lies at a depth of 0.0 Å for F and 1.7 Å for Ir", "note": "The lattice lengths are the unstrained crystal's, and the bare levels the strained film's.", "hse06_gap_eV": 3.23, "r2scan_rvv10_gap_without_spin_orbit_coupling_eV": 1.74, "spin_orbit_coupling_included": true, "bare_ionisation_energy_eV": 8.36, "bare_electron_affinity_eV": 5.13}, "fit": "1 cell of IrF₃(01-12) on 1 of TaON(100), with [2-1-10] along [010], in 26.0 Å² and 96 atoms; the film is strained by +2.9% and −3.1% in the plane and +0.1% along its normal", "values": {"valence_offset_eV": 0.86, "conduction_offset_eV": 1.01, "work_of_separation_J_per_m2": 1.96, "shortest_distance_across_A": 2.02, "interface_dipole_eV": 1.39, "alignment": "staggered (type II), with the lower conduction edge in TaON and the higher valence edge in IrF₃"}, "standard_errors": {}, "definitions": {"valence_offset_eV": "The film's valence edge less the substrate's.", "conduction_offset_eV": "The film's conduction edge less the substrate's.", "work_of_separation_J_per_m2": "The energy to part the interface into two relaxed slabs, with the film still strained.", "shortest_distance_across_A": "The shortest distance between an atom of the substrate and one of the film.", "interface_dipole_eV": "How far joining raises the film's levels against the substrate's, from where a common vacuum level puts them."}, "search": ["the learned potential PET-MAD, with D3's dispersion, relaxed 32 placings, and has a work of separation of 1.95 J/m² for this one", "TaON ends, before relaxing and in one cell of its face, in O₂, Ta₂ at 1.1 Å, N₂ at 1.9 Å, N₂ at 2.4 Å", "IrF₃ ends, before relaxing and in one cell of its face, in F, F₂ at 1.2 Å, Ir₂ at 1.8 Å, F₂ at 2.4 Å (the cut goes through a plane of F₂, and leaves it partly filled, with F)"], "other_endings": [], "bonding": "shortest distance across 2.02 Å (F–Ta, the film's atom first); contacts within 1.17 times their covalent radii and 0.7 Å of both atoms' shortest: F–Ta 3.8 per nm² at 2.02 Å, Ir–O 3.8 per nm² at 2.07 Å", "structure": {"cell_A": [[5.031, 0.0, 0.0], [0.0, 5.174, 0.0], [0.0, 0.0, 56.0]], "symbols": "O O Ta Ta N N N N Ta Ta O O O O Ta Ta N N N N Ta Ta O O O O Ta Ta N N N N Ta Ta O O O O Ta Ta N N N N Ta Ta O O F F F Ir Ir F F F F F F Ir Ir F F F F F F Ir Ir F F F F F F Ir Ir F F F F F F Ir Ir F F F F F F Ir Ir F F F", "substrate_atoms": 48, "positions_from_the_learned_potential_A": [[1.17, 0.21, 7.51], [1.35, 2.8, 7.51], [0.36, 3.99, 8.65], [2.16, 1.4, 8.65], [3.77, 0.17, 9.24], [3.78, 2.76, 9.24], [1.29, 0.06, 10.0], [1.22, 2.64, 10.0], [4.75, 1.4, 10.61], [2.79, 3.99, 10.61], [4.15, 4.88, 11.74], [3.4, 2.29, 11.74], [0.86, 1.37, 12.39], [1.66, 3.96, 12.39], [0.22, 4.83, 13.49], [2.29, 2.24, 13.49], [3.74, 1.0, 14.22], [3.81, 3.58, 14.22], [1.29, 0.89, 14.78], [1.23, 3.47, 14.78], [4.81, 2.23, 15.51], [2.74, 4.81, 15.51], [4.17, 0.5, 16.64], [3.38, 3.08, 16.64], [0.86, 2.21, 17.26], [1.65, 4.8, 17.26], [0.22, 0.48, 18.38], [2.29, 3.06, 18.38], [3.74, 1.82, 19.11], [3.81, 4.41, 19.11], [1.29, 1.71, 19.67], [1.23, 4.3, 19.67], [4.81, 3.05, 20.4], [2.74, 0.46, 20.4], [4.17, 1.32, 21.52], [3.38, 3.93, 21.52], [0.87, 3.01, 22.15], [1.64, 0.43, 22.16], [0.25, 1.29, 23.28], [2.25, 3.9, 23.27], [3.73, 2.65, 23.91], [3.79, 0.06, 24.02], [1.28, 2.54, 24.58], [1.23, 5.1, 24.62], [4.72, 3.85, 25.24], [2.82, 1.33, 25.3], [4.03, 2.37, 26.32], [3.62, 4.89, 26.56], [2.93, 2.18, 48.49], [0.41, 2.75, 47.5], [4.63, 0.16, 47.51], [3.79, 1.86, 46.81], [1.26, 4.43, 46.82], [2.1, 0.98, 46.18], [2.98, 3.57, 46.19], [0.51, 4.2, 45.0], [4.73, 1.6, 45.0], [3.07, 4.86, 43.84], [2.22, 2.27, 43.84], [1.39, 3.97, 43.2], [3.9, 1.39, 43.19], [4.73, 3.09, 42.55], [0.56, 0.5, 42.55], [3.04, 1.17, 41.39], [2.25, 3.76, 41.39], [0.56, 1.84, 40.22], [4.73, 4.43, 40.22], [3.9, 0.96, 39.59], [1.39, 3.55, 39.59], [2.21, 0.08, 38.95], [3.07, 2.67, 38.95], [0.52, 3.34, 37.79], [4.77, 0.75, 37.79], [3.08, 4.01, 36.62], [2.21, 1.42, 36.62], [1.39, 3.13, 35.99], [3.9, 0.54, 35.99], [4.73, 2.25, 35.35], [0.56, 4.84, 35.35], [3.04, 0.33, 34.19], [2.25, 2.92, 34.19], [0.56, 1.0, 33.02], [4.73, 3.59, 33.03], [3.89, 0.11, 32.37], [1.4, 2.71, 32.39], [2.2, 4.42, 31.75], [3.07, 1.83, 31.72], [0.61, 2.59, 30.57], [4.6, 4.95, 30.52], [3.07, 3.03, 29.16], [2.19, 0.44, 29.34], [1.34, 2.15, 28.76], [3.88, 4.77, 28.6], [4.62, 1.38, 28.4], [0.58, 3.88, 27.99], [1.67, 1.45, 26.95]], "relaxed_positions_A": [[1.17, 0.21, 7.51], [1.35, 2.8, 7.51], [0.36, 3.99, 8.65], [2.16, 1.4, 8.65], [3.77, 0.17, 9.24], [3.78, 2.76, 9.24], [1.29, 0.06, 10.0], [1.22, 2.64, 10.0], [4.75, 1.4, 10.61], [2.79, 3.99, 10.61], [4.15, 4.88, 11.74], [3.4, 2.29, 11.74], [0.86, 1.37, 12.39], [1.66, 3.96, 12.39], [0.22, 4.83, 13.49], [2.29, 2.24, 13.49], [3.74, 1.0, 14.22], [3.81, 3.58, 14.22], [1.29, 0.89, 14.78], [1.23, 3.47, 14.78], [4.81, 2.23, 15.51], [2.74, 4.81, 15.51], [4.17, 0.5, 16.64], [3.38, 3.08, 16.64], [0.86, 2.21, 17.26], [1.65, 4.8, 17.26], [0.22, 0.48, 18.38], [2.29, 3.06, 18.38], [3.74, 1.82, 19.11], [3.81, 4.41, 19.11], [1.29, 1.71, 19.67], [1.23, 4.3, 19.67], [4.81, 3.05, 20.4], [2.74, 0.46, 20.4], [4.17, 1.31, 21.53], [3.38, 3.92, 21.52], [0.87, 3.02, 22.14], [1.64, 0.44, 22.16], [0.24, 1.29, 23.28], [2.25, 3.9, 23.26], [3.73, 2.64, 23.89], [3.79, 0.05, 24.0], [1.28, 2.55, 24.58], [1.22, 5.11, 24.62], [4.72, 3.86, 25.23], [2.81, 1.34, 25.29], [4.02, 2.37, 26.32], [3.63, 4.89, 26.54], [2.94, 2.17, 48.47], [0.42, 2.73, 47.47], [4.64, 0.15, 47.49], [3.8, 1.85, 46.79], [1.28, 4.42, 46.79], [2.12, 0.96, 46.16], [2.99, 3.56, 46.16], [0.52, 4.19, 44.98], [4.74, 1.59, 44.98], [3.08, 4.84, 43.82], [2.23, 2.25, 43.81], [1.4, 3.96, 43.17], [3.91, 1.37, 43.17], [4.74, 3.08, 42.52], [0.57, 0.49, 42.52], [3.05, 1.16, 41.36], [2.26, 3.74, 41.36], [0.57, 1.83, 40.2], [4.74, 4.41, 40.2], [3.91, 0.95, 39.56], [1.4, 3.54, 39.56], [2.22, 0.07, 38.92], [3.08, 2.66, 38.92], [0.53, 3.33, 37.76], [4.78, 0.74, 37.76], [3.09, 4.0, 36.6], [2.22, 1.41, 36.6], [1.4, 3.12, 35.96], [3.91, 0.53, 35.96], [4.74, 2.24, 35.33], [0.57, 4.82, 35.32], [3.05, 0.32, 34.16], [2.26, 2.9, 34.17], [0.57, 0.99, 33.0], [4.74, 3.57, 33.0], [3.9, 0.1, 32.35], [1.4, 2.7, 32.37], [2.22, 4.41, 31.72], [3.08, 1.82, 31.7], [0.6, 2.6, 30.55], [4.63, 4.98, 30.5], [3.08, 3.06, 29.2], [2.21, 0.46, 29.35], [1.36, 2.16, 28.76], [3.89, 4.79, 28.59], [4.64, 1.4, 28.38], [0.58, 3.89, 27.98], [1.67, 1.41, 26.95]], "largest_force_eV_per_A": 0.035}, "notes_on_the_results": {"warnings": ["Alone, the slab of IrF₃ has states deep in its gap, as a face that isn't fully reconstructed does. Its bare levels, the dipole and the work may therefore be far from a real surface's, and so may the line-up where the crystals hardly bond."]}, "run_times": ["structure search with the learned potential PET-MAD and D3 (96 atoms): 224 s on 16 vCPUs (AMD EPYC).", "r²SCAN+rVV10 potentials and edges of a bulk crystal in our DFT code, 2 runs (8 to 12 atoms): 5 to 6 s each on 16 vCPUs (AMD EPYC).", "HSE06 band edges of a bulk crystal in our DFT code, 2 runs (8 to 12 atoms): 8 to 9 s each on 16 vCPUs (AMD EPYC).", "r²SCAN+rVV10 relaxation of a slab in our DFT code, 3 runs (48 to 96 atoms): 55 to 330 s each on 16 vCPUs (AMD EPYC).", "r²SCAN+rVV10 single point of a slab in our DFT code, 3 runs (48 to 96 atoms): 15 to 75 s each on 16 vCPUs (AMD EPYC)."]}